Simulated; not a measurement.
{"property": "structure and energy of a dislocation's core", "host": "BAs", "host_structure": "zinc-blende", "dislocation": "perfect screw dislocation", "burgers_vector": "1/2⟨110⟩, 3.38 Å long", "line": "⟨110⟩", "form": "glide set, reconstructed with a double period", "series": "The perfect screw dislocation by host and by form, and the dislocations of BAs.", "cell": "A periodic cell of 288 atoms, 6.8 Å long along the line, has two straight dislocations of opposite sign. Each lies 17 Å from the nearest other, and the cell was strained to cancel its mean stress, except along the line. They were begun undissociated, and the cell is too small for widely split partials.", "method": "Plane-wave PAW DFT, at 0 K, with no vibrations or spin–orbit coupling. Every run has a cutoff of 330 eV (the middle of its fade, and below the program's default for many elements), with the DFT code's larger frozen core for As, and Gaussian smearing of 0.01 eV. r²SCAN relaxed the structures, at its own lattice. The values in HSE06 and a dielectric-dependent r²SCAN hybrid (10.7% exact exchange, which is 1/ε∞ in r²SCAN) are single points on those. Each supercell's energy follows the DFT code's search for lower electronic states, magnetic ones included. Forces are under 0.005 eV/Å on a 1×1×2 k-mesh that is shifted by a quarter step. The final energies and bands are on Γ-centred meshes, of 1×1×6 in r²SCAN, and 1×1×4 in HSE06 and the dielectric-dependent r²SCAN hybrid.", "search": "Classical potentials, fitted to other crystals of this sort or to this one, relaxed 7580 starts from elasticity, some after heating. DFT relaxed 2 of their low or well-known forms. It also relaxed 2 from further searches in this crystal or its relatives, by DFT or with a potential's help. The learned potential PET-MAD then relaxed 320 random leaps from the lowest, and DFT relaxed 1 of its other forms. Only neutral, stoichiometric cells of this period were tried.", "definition": "Energies are for each Å of one dislocation, as the mean of the two. The excess is over the same atoms in the perfect crystal, and depends on this cell. The core's energy is that less the array's anisotropic elastic energy, such that a lone dipole of width d along x has 2 E_core + 2 K ln(d/b). So it depends on the choice of b as the core's radius. The excess volume is the cell's over the crystal's for the same atoms, at the crystal's length along the line. Forms are compared by the core's energy, with r²SCAN's elastic energies in every method.", "known_errors": "This kind of calculation missed its check against measurements. Only 4 of 11 HSE06 level depths were within a factor of 1.5 (median error 61%), and those of partials in CdTe, ZnSe and GaN, which charge each other in these cells, were 680–850% too deep. r²SCAN matched 9 of 11 imaged forms, no better than guessing, missing AlN's edge and GaN's mixed core. Two spacings in CdTe were 1% and 11% too wide. Energies and bond lengths are unchecked. For the lowest forms of 12 partials and Lomer dislocations, a cell with 1.8 times the atoms changed the core's energy by 0.005 eV/Å (2%) on average, and the array's HSE06 gap by 0.05 eV (5%). Split and metallic cores can change several times as much. In 19 random cases, twice as many leaps from another seed found a lower form twice, by up to 0.015 eV/Å (4%), and once missed the first search's, by 0.07 eV/Å (12%). In 58 tests of r²SCAN, PBEsol and RPBE on small cells, these settings gave forces within 0.5% of those at 600 eV with the default cores.", "doubts": ["Some of these results are doubtful; see the notes after them."], "excess_energy_eV_per_ang": {"r²SCAN": 1.456, "HSE06": 1.496, "dielectric-dependent r²SCAN hybrid": 1.511}, "in_r²SCAN": {"core_energy_eV_per_ang": 0.673, "elastic_energy_eV_per_ang": 0.784, "prefactor_K_eV_per_ang": 0.751, "excess_volume_ang3_per_ang": 2.8, "crystal": {"lattice_ang": {"a": 4.785}, "stiffness_GPa": {"C11": 289, "C12": 66, "C44": 157}}}, "forms": {"energy_over_r²SCAN's_lowest_form_eV_per_ang": {"a bonding from a further search, split or spread over 7 Å": {"r²SCAN": 0.0, "HSE06": 0.0, "dielectric-dependent r²SCAN hybrid": 0.0}}}, "Kohn_Sham_levels": {"about": "In eV above the perfect crystal's valence edge, as the potential at the atoms farthest from the cores places it, and at the mesh's k-points. Each lowest_empty_level includes any fall that r²SCAN finds on a mesh with 3×3 points across the line, which catches valleys away from Γ. They include the shifts from the array's strain. Where has_gap is false, bands overlap or are partly filled. bands has up to four filled and four empty ones that reach into the gap (in a magnetic cell each is one spin's), each as its lowest and highest level, its filling, and at its end nearest mid-gap its shares within 2.3 bonds of each core (where an even spread gives 0.11).", "r²SCAN": {"crystal's_gap": 1.4, "highest_filled_level": 0.13, "lowest_empty_level": 0.82, "has_gap": true}, "HSE06": {"crystal's_gap": 1.84, "highest_filled_level": 0.13, "lowest_empty_level": 1.27, "has_gap": true, "bands": [[-0.47, 0.13, 1.0, 0.09, 0.09], [1.27, 1.5, 0.0, 0.38, 0.44], [1.3, 1.53, 0.0, 0.44, 0.38], [1.64, 2.12, 0.0, 0.11, 0.28], [1.71, 2.14, 0.0, 0.28, 0.19]]}, "dielectric-dependent r²SCAN hybrid": {"crystal's_gap": 1.9, "highest_filled_level": 0.13, "lowest_empty_level": 1.28, "has_gap": true}}, "structure_in_r²SCAN": {"about": "z is along the line, and y normal to {111}. The atoms nearest to a core are given as element, x, y and z in Å from its middle, and Löwdin charge in e (less the cell's mean). Atoms count as bonded within 1.2 times the crystal's bond, and like ones that share no unlike neighbour within 1.22 times their covalent radii's sum and 1.4 bonds (1.5 if both lack a neighbour).", "cell_ang": [[17.93, -16.61, 1.69], [17.48, 16.61, -1.69], [0.0, 0.0, 6.77]], "one of the two cores": {"period_ang": 6.77, "in_6.77_ang_of_line": {"rings_of_3_4_5_or_7_atoms": {"5": 4, "7": 8}, "atoms_without_their_four_usual_neighbours": {"As bonded to 1 As and 3 B": 2, "B bonded to 3 As and 1 B": 2}}, "shortest_and_longest_bonds_ang": {"B–As": [1.99, 2.26], "As–As": [2.76, 2.76], "B–B": [1.85, 1.85]}, "least_and_greatest_bond_angle_deg": [88, 129], "least_and_greatest_Voronoi_volume_percent_over_the_crystal's": [-5.3, 17.3], "atoms": ["B -0.65 0.42 0.43 -0.48", "B -0.61 0.47 2.28 -0.49", "As 0.80 -0.52 3.36 0.50", "As 0.77 -0.57 6.12 0.50", "As -2.40 -0.33 3.26 0.49", "As -0.52 2.38 6.22 0.49", "As -2.48 -0.37 0.03 0.59", "As -0.52 2.47 2.69 0.59", "B 2.60 0.22 6.68 -0.57", "B 0.70 -2.52 2.80 -0.57", "B 2.67 0.25 3.38 -0.58", "B 0.69 -2.60 6.10 -0.58", "B -2.33 -2.40 3.78 -0.54", "B 1.44 3.03 5.70 -0.54", "B -2.33 -2.43 0.43 -0.55", "B -3.35 0.35 4.97 -0.55", "B 1.47 3.04 2.28 -0.55", "B -1.48 3.05 4.51 -0.55", "As 2.50 2.29 0.44 0.54", "As -1.27 -3.14 2.27 0.55", "As 2.50 2.31 3.84 0.54", "As -1.30 -3.15 5.64 0.54", "B -3.53 0.34 1.61 -0.58", "B -1.54 3.21 1.11 -0.58", "As 3.58 -0.47 1.59 0.59", "As 1.69 -3.21 1.12 0.59", "As 3.68 -0.47 4.99 0.60", "As 1.71 -3.30 4.49 0.60"]}}, "notes_on_the_results": {"doubts": ["The lowest form here is split into two 30° partials, side by side. "]}, "run_times": ["r²SCAN relaxations of a clean dipole's atoms and cell, in the DFT code, 2 runs (288 atoms): 523 to 601 s each on 8 vCPUs (AMD EPYC).", "r²SCAN band edges of a clean dipole, in the DFT code, 2 runs (288 atoms): 22 to 30 s each on 16 vCPUs (AMD EPYC).", "r²SCAN band edges of a clean dipole, in the DFT code (288 atoms): 15 s on one H200.", "r²SCAN single point of a clean dipole, with a search for lower electronic states, in the DFT code (288 atoms): 167 s on 16 vCPUs (AMD EPYC).", "HSE06 single point of a clean dipole, with a search for lower electronic states, in the DFT code (288 atoms): 25 s on one H200.", "dielectric-dependent r²SCAN hybrid single point of a clean dipole, with a search for lower electronic states, in the DFT code (288 atoms): 33 s on one H100.", "a search for other forms of the cores, with the learned potential PET-MAD, 2 runs (288 atoms): 483 to 746 s each on 16 vCPUs (AMD EPYC).", "r²SCAN single point of the perfect supercell, with a search for lower electronic states, in the DFT code (288 atoms): 108 s on 16 vCPUs (AMD EPYC).", "HSE06 single point of the perfect supercell, with a search for lower electronic states, in the DFT code (288 atoms): 19 s on one H100.", "dielectric-dependent r²SCAN hybrid single point of the perfect supercell, with a search for lower electronic states, in the DFT code (288 atoms): 28 s on one H200.", "r²SCAN relaxations of a clean dipole's atoms and cell, in the DFT code (288 atoms): 21 s on one H100."]}